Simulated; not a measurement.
{"film": "amorphous In–Ga–Zn oxide (In:Ga:Zn = 3:2:1)", "defect": "a doubly ionised oxygen vacancy", "series": "Oxygen vacancies in whole cells of amorphous In–Ga–Zn oxides, from film to film", "method": "Plane-wave PAW DFT in our DFT code, at the one k-point (¼, ¼, ¼) and at the film's own fixed lattice. r²SCAN found the structures, with the middle of a smooth cutoff at 330 eV in the searches and then at 540 eV. HSE06, DD-PBE0 and HISS are single points at those structures, at 510 eV. DD-PBE0 has 1/ε∞ = 0.267 of exact exchange, by the film's calculated ε∞, and HISS is a double range-separated hybrid. An even number of electrons was relaxed without spin, and then tested for a lower magnetic state in r²SCAN, but not in the hybrids. \"HSE06, relaxed\" has each structure converged again in HSE06. The search alone was at the k-point (½, ½, ½). A site is named by the metals about its O in the perfect film. A vacancy's site is the O's place that is left over when all O are matched to those by the least movement. The vacancy was relaxed at every O, and again with each near O halfway into it. Further starts came from a learned potential, which relaxed nine hard shakes at every O, and annealed the 16 lowest sites for 16 ps at up to 900 K. The neutral vacancy was relaxed at every O and about the lowest ionised forms, with metals drawn together, but had no anneal of its own, which may raise the level. A neutral form counts only if it keeps its electrons, though one that gives them to the conduction band may lie lower. A minimum or a hop wasn't kept if its atoms that move over 0.5 Å (16 or more, for a neutral form) form a chain across the cell, and so join their own images. A glass can relax for good when it's disturbed. So at low or limiting minima the defect was undone and the film relaxed, and any gain of over 0.05 eV was added back there, and at each minimum that is nearer to that film than to the first. That test can miss a gain, so a low site may still owe some of its depth to one. It can also find a gain that a form hadn't taken, which puts that form too high. A vacancy's O was put back in its own place and in other holes, 24 of them for the lowest sites. Hops between those minima were then tried in rounds, the likeliest to carry the flow first, by nudged elastic bands, and each saddle was converged and relaxed down both sides. It gets the lesser of their gains, and lies no lower than either. A converged elastic band also joins its own ends, at its top, and a low one that failed to was run longer, with twice the images. A band can step over a narrow saddle or a gain, or pass through a minimum or a hop that spans the cell, and so may join its ends too low. A minimum's chain across the cell was counted from the first film. But once the search had ended, up to two refused minima of charge +2 were tested further, if they lay over 0.05 eV under the lowest and had no chain as counted from a film that had relaxed for good. Each was kept if it stayed that low after more tests for a gain, and also after allowing for its change against plain vacancies in a cell four times as large. A gain that those tests found was also added back at any kept minimum that is nearer to its film than to every earlier one. The long-range barrier is the top of the lowest way that was found from a site to its own periodic image, over the cell's lowest site, without the zero-point energy. The diffusivity D is that of one defect in equilibrium on the whole periodic network, as the mean of three axes. The search aims at the lowest way in any direction, so D is often that of one channel, which repeats from cell to cell. Rates are from harmonic transition-state theory with quantum modes and no thermal expansion, times Skodje and Truhlar's tunnelling factor for a parabolic barrier. A prefactor is one saddle's rate divided by exp(−barrier/kT), so it includes the zero-point energy, which the barrier leaves out. Every method's rate has r²SCAN's prefactor, in which any other mode within 15 cm⁻¹ of zero counts as 15. The modes are the whole cell's, at the search's settings. A site's share of the time includes its vibrations' free energy, and a rate from the lowest site counts only for that site's share. Only the sites and saddles that matter most were converged at 540 eV, and have their own hybrids and modes. The rest keep the search's energies, moved as those moved on average, though a hybrid can reorder them by a few tenths of an eV. A linear fit of ours, of the hybrids' energies to interatomic distances, then picked any further minima of charge +2 that a hybrid might put under the lowest, and up to three of those were converged too. One was passed over if it lay in another relaxed film, or if its own or a neighbour's undoing showed a gain in r²SCAN, or by that fit one of over half its depth in a hybrid. No value is the fit's. It also picked saddles to converge, where their assumed heights made a hybrid's way across seem too low or too high. A step's free energy is never taken as lower than that of either end. Where unconverged minima more than halved D in that way, the weightiest were converged too. A missed hop would make D too low, and a missed deeper site too high. A real film also has rarer and deeper sites than one cell, and other defects that trap, so fewer defects should move more slowly there. A formation energy has the Fermi level at the same method's conduction edge, with the atoms at rest, counts O from ½O₂ and H from ½H₂, and has Kumagai and Oba's correction for a charge's images, as the mean over the cell's converged structures at that charge. The level is the Fermi level at which the lowest forms that were found at the two charges tie, wherever they lie in the cell. It's counted from that edge, so one in the gap is negative. D is the vacancy's, as the net flow of O that it carries, and not a tracer's. D at the edge is for the Fermi level at the conduction edge, if the ionised vacancy freely becomes the cell's lowest neutral one, which is assumed not to move. That one's hops would raise it, and a lower neutral form would lower it. It leaves out the charge +1, and the change in vibrations between those two. In, Ga and Zn count as bonded to O within 2.65, 2.35 and 2.5 Å, and to H within 2.45, 2.2 and 2.25. A bond to O is broken or made if it passes that by 0.15 Å on both sides.", "film's_making": "The film is modelled by 8 cubic, periodic and stoichiometric cells of 174 atoms, with no surface and no hydrogen of their own. A learned potential cooled each from a melt, at 10 K/ps from 1,900 to 700 K, at no pressure. r²SCAN relaxed the cells to zero pressure, though a cube keeps a shear stress of about 1 GPa, and aged them: it put a vacancy (neutral, and +2) or a proton at each O, or a hydride beside each metal atom, relaxed, undid that and relaxed again, and kept any form that was over 0.04 eV lower with no O–O or metal–metal bond. A wider search can still find lower ones. A sputtered or ALD film isn't made so, and its structure may differ.", "known_errors": "An ionised vacancy's change fills much of so small a cell, so one cell's figures are rough. In six cells of different compositions, r²SCAN's search went on with more starts at every O, about 65% more hops and a longer anneal at 1,000 K. That found a lower way across in three, by 0.10 to 0.32 eV, and moved the barrier by 0.13 eV (root mean square; 9%) and D at 300 °C by 0.9 of a decade. In 12 cells the lowest site and the two weightiest saddles were converged again in a cell eight times as large, in r²SCAN at the lower cutoff and with no new search. The heights of 19 saddles moved by 0.27 eV (root mean square; 19% of the mean barrier), and by up to 0.8, while 5 didn't converge. None of those cells was of lowered density. A minimum that is nearer to several relaxed films than to the first takes the greatest of their gains, which may be too much. At the search's own sites every method takes r²SCAN's gain, which the lowest has in about a third of the cells. Some of a site's depth in a hybrid may be a gain of the film's that r²SCAN lacks. The remaining tests were of single hops in such films. At the full cutoff and with opposite finite differences, 12 hops' r²SCAN prefactors moved by 0.08 of a decade (root mean square; 20%), but the harmonic approximation itself wasn't tested. At the same structures, 31 r²SCAN barriers differed in VASP by 0.05 eV (root mean square; 6%). Against the RPA at the same structures, 36 barriers of defects with H were on average 12% lower in r²SCAN, and 7 to 8% in HSE06 and DD-PBE0, while HISS's scattered by 12%. For 24 of bare vacancies, the root mean square difference was 5% in HSE06 and DD-PBE0, 10% in r²SCAN and 14% in HISS.", "lab_check": "We found no measured barrier or rate that is known to be this defect's, so these values are unchecked. Models of films' anneals and transistors' drift that were built on like calculations have missed their tests against measurements.", "cell": {"name": "cell 6", "atoms": "In36 Ga24 Zn12 O102", "side_Å": 13.09, "film's_density_g/cm³": 6.15, "defects_per_cm³": "4e+20"}, "search": "752 relaxations and 630 tried hops gave 537 minima and 315 saddles that were kept. Of those, 8 sites and 13 tops were converged at 540 eV and kept, which in r²SCAN at 300 °C have 99% of the defect's time and 87% of the resistance. The main ones are given.", "lowest_sites": [{"site": "O 159 (In3Ga)", "film's_change": {"furthest_move": "O by 1.45 Å", "move_over_0.5_Å": "18 O, 6 Zn, 5 In and 3 Ga", "bonds_broken": "4 In–O, 4 Ga–O and 8 Zn–O", "bonds_made": "8 In–O, 2 Ga–O and 8 Zn–O"}, "over_the_lowest_eV": {"r²SCAN": 0.0, "HSE06": 0.0, "DD-PBE0": 0.0, "HISS": 0.0, "HSE06, relaxed": 0.0}, "share_of_the_defect's_time_in_r²SCAN": {"100 °C": "96%", "400 °C": "61%"}, "notes": ["The site and the change that are given are counted from the first film, by which this form spans the cell. It lies nearer to a film that has itself relaxed, in which it's the vacancy of an O on InGaZn2, 3.7 Å from that site, and moves 3 atoms by over 0.5 Å. It was kept after the search had ended, so no hop from it or neutral form about it was tried, and the barrier and D take the search's way across, which wasn't sought in its own film.", "In r²SCAN at the search's settings it lies 0.17 eV (11% of the long-range barrier) under the lowest site that the search kept. Relaxed again in a cell four times as large, where its form may change, it falls by 0.08 eV (6%) against plain vacancies, which isn't included.", "Its own film has gained 0.14 eV in the search's r²SCAN, and at the higher cutoffs 0.16 eV in r²SCAN, −0.05 eV in HSE06, −0.09 eV in DD-PBE0 and −0.31 eV in HISS. Each method had its own gain added back, with HSE06's for relaxed HSE06. A further 0.39 eV was added in every method, for a lower film that its own or another minimum's test found. For D that gain is a free energy, with both films' vibrations, and is never under zero. The search's own sites lack those corrections, so their shares of the time don't quite compare, and for D at the edge the neutral form has the vibrations of the lowest of them."]}, {"site": "O 75 (InGaZn)", "film's_change": {"furthest_move": "Zn by 1.96 Å", "move_over_0.5_Å": "1 Zn, 3 O and 1 Ga", "bonds_broken": "1 In–O, 2 Ga–O and 1 Zn–O", "bonds_made": "2 In–O and 4 Zn–O"}, "over_the_lowest_eV": {"r²SCAN": 0.16, "HSE06": 0.28, "DD-PBE0": 0.3, "HISS": 0.45, "HSE06, relaxed": 0.28}, "share_of_the_defect's_time_in_r²SCAN": {"100 °C": "2%", "400 °C": "8%"}}], "lowest_way_across_in_r²SCAN": {"steps": 20, "sites": "O 88 (In2Ga), O 75 (InGaZn), O 165 (In2GaZn2), O 153 (In2Zn2), O 169 (In2Ga), O 126 (In2Ga2), O 173 (In2Ga2), O 74 (In4), O 159 (In3Ga), O 92 (In2Zn), O 135 (In3Zn), O 88 (In2Ga)"}, "limiting_steps": [{"step": "O moves into the vacancy", "top": "a saddle", "sites": ["In3Zn", "InGaZn"], "O_moves_Å": 2.12, "film's_change": {"furthest_move": "O by 2.12 Å", "move_over_0.5_Å": "8 O, 1 Zn and 1 Ga", "bonds_broken": "6 In–O, 4 Ga–O and 1 Zn–O", "bonds_made": "5 In–O, 2 Ga–O and 2 Zn–O"}, "moving_O's_metals": "Zn at 1.96 Å (4 O), Ga at 2.05 Å (5 O), In at 2.17 Å (6 O)", "imaginary_wavenumber_cm⁻¹": 58, "over_the_lowest_site_eV": {"r²SCAN": 1.55, "HSE06": 1.97, "DD-PBE0": 2.05, "HISS": 2.67, "HSE06, relaxed": 1.91}, "prefactor_from_r²SCAN's_lowest_site_THz": {"100 °C": 54000.0, "200 °C": 29000.0, "300 °C": 20000.0, "400 °C": 17000.0}, "share_of_the_network's_resistance_in_r²SCAN": {"100 °C": "26%", "400 °C": "30%"}}, {"step": "O moves into the vacancy", "top": "a saddle", "sites": ["In2Zn", "In3Zn"], "O_moves_Å": 2.42, "film's_change": {"furthest_move": "O by 2.42 Å", "move_over_0.5_Å": "5 O and 1 Zn", "bonds_broken": "2 In–O and 2 Zn–O", "bonds_made": "2 In–O, 1 Ga–O and 2 Zn–O"}, "imaginary_wavenumber_cm⁻¹": 138, "over_the_lowest_site_eV": {"r²SCAN": 1.45, "HSE06": 1.74, "DD-PBE0": 1.8, "HISS": 2.27, "HSE06, relaxed": 1.7}, "prefactor_from_r²SCAN's_lowest_site_THz": {"100 °C": 5400.0, "200 °C": 3600.0, "300 °C": 2900.0, "400 °C": 2500.0}, "share_of_the_network's_resistance_in_r²SCAN": {"100 °C": "27%", "400 °C": "17%"}}, {"step": "O moves into the vacancy", "top": "a saddle", "sites": ["In3Zn", "In2Ga"], "O_moves_Å": 1.65, "film's_change": {"furthest_move": "O by 1.65 Å", "move_over_0.5_Å": "5 O, 1 In and 1 Ga", "bonds_broken": "2 In–O, 3 Ga–O and 2 Zn–O", "bonds_made": "2 In–O, 2 Ga–O and 2 Zn–O"}, "moving_O's_metals": "Zn at 1.98 Å (5 O), Ga at 1.99 Å (5 O), In at 2.21 Å (6 O)", "imaginary_wavenumber_cm⁻¹": 82, "over_the_lowest_site_eV": {"r²SCAN": 1.47, "DD-PBE0": 1.87, "HISS": 2.38, "HSE06, relaxed": 1.8}, "prefactor_from_r²SCAN's_lowest_site_THz": {"100 °C": 3300.0, "200 °C": 2100.0, "300 °C": 1600.0, "400 °C": 1400.0}, "share_of_the_network's_resistance_in_r²SCAN": {"100 °C": "22%", "400 °C": "6%"}, "sets_the_barrier_in": ["r²SCAN"]}, {"step": "the film rearranges about the defect", "top": "a saddle", "sites": ["In2Ga"], "O_moves_Å": 1.43, "film's_change": {"furthest_move": "O by 1.43 Å", "move_over_0.5_Å": "3 O", "bonds_broken": "5 In–O and 1 Zn–O", "bonds_made": "1 In–O, 1 Ga–O and 1 Zn–O"}, "moving_O's_metals": "Ga at 1.78 Å (4 O), Zn at 1.88 Å (5 O)", "imaginary_wavenumber_cm⁻¹": 102, "over_the_lowest_site_eV": {"r²SCAN": 1.48, "HISS": 2.33}, "prefactor_from_r²SCAN's_lowest_site_THz": {"100 °C": 570.0, "200 °C": 350.0, "300 °C": 270.0, "400 °C": 230.0}, "share_of_the_network's_resistance_in_r²SCAN": {"100 °C": "5%", "400 °C": "2%"}, "sets_the_barrier_in": ["HSE06", "HSE06, relaxed"]}, {"step": "the film rearranges about the defect", "top": "a saddle", "sites": ["InGaZn", "InGa2"], "O_moves_Å": 1.44, "film's_change": {"furthest_move": "O by 1.44 Å", "move_over_0.5_Å": "3 O, 2 In and 1 Zn", "bonds_broken": "4 In–O and 2 Zn–O", "bonds_made": "3 In–O and 1 Zn–O"}, "moving_O's_metals": "Ga at 1.80 Å (4 O), Ga at 1.80 Å (4 O)", "imaginary_wavenumber_cm⁻¹": 155, "over_the_lowest_site_eV": {"r²SCAN": 1.64, "HSE06": 1.78}, "prefactor_from_r²SCAN's_lowest_site_THz": {"100 °C": 280.0, "200 °C": 260.0, "300 °C": 250.0, "400 °C": 240.0}, "share_of_the_network's_resistance_in_r²SCAN": {"100 °C": "0%", "400 °C": "0%"}, "sets_the_barrier_in": ["DD-PBE0", "HISS"]}], "long-range_barrier_eV": {"r²SCAN": 1.47}, "its_range_across_methods": {"eV": 0.57, "percent_of_their_mean": 32}, "that_barrier_plus_the_lowest_site's_formation_energy_eV": {"r²SCAN": 3.03, "HSE06": 3.35, "DD-PBE0": 4.14, "HISS": 4.4, "HSE06, relaxed": 3.47}, "plainly_relaxed_vacancies_over_the_lowest_site_in_r²SCAN_eV": {"least": 0.18, "median": 1.6}, "level_(+2/0)_between_the_lowest_forms,_from_the_conduction_edge_eV": {"r²SCAN": 0.59, "HSE06": 0.48, "DD-PBE0": 0.13, "HISS": 0.3, "HSE06, relaxed": 0.41}, "diffusivity": {"100 °C": {"log10_of_D_in_cm²/s": {"r²SCAN": -18.4, "HSE06": -22.7, "DD-PBE0": -23.4, "HISS": -27.2, "HSE06, relaxed": -22.4}, "range_in_decades": 8.8, "log10_of_D_at_the_edge": "the same"}, "200 °C": {"log10_of_D_in_cm²/s": {"r²SCAN": -14.3, "HSE06": -17.7, "DD-PBE0": -18.3, "HISS": -21.4, "HSE06, relaxed": -17.5}, "range_in_decades": 7.1, "log10_of_D_at_the_edge": "the same"}, "300 °C": {"log10_of_D_in_cm²/s": {"r²SCAN": -11.7, "HSE06": -14.4, "DD-PBE0": -14.9, "HISS": -17.6, "HSE06, relaxed": -14.2}, "range_in_decades": 5.9, "log10_of_D_at_the_edge": "the same"}, "400 °C": {"log10_of_D_in_cm²/s": {"r²SCAN": -10.0, "HSE06": -12.0, "DD-PBE0": -12.5, "HISS": -15.0, "HSE06, relaxed": -11.9}, "range_in_decades": 5.0, "log10_of_D_at_the_edge": "the same"}}, "Arrhenius_fit_of_D": {"activation_energy_eV": {"r²SCAN": 1.4}, "log10_of_D0_in_cm²/s": {"r²SCAN": 0.5, "HSE06": 1.2, "DD-PBE0": 1.2, "HISS": 0.2, "HSE06, relaxed": 1.2}}, "notes": ["The defect was undone at 55 minima of charge +2, and gains of up to 0.54 eV were added back at 23 of all 537. Without that, r²SCAN's barrier in the search would be 2.00 eV and not 1.47.", "At 1 of the converged sites and tops the run in relaxed HSE06 failed or moved away, so the HSE06 single point stands in, plus the others' mean change on relaxing."], "run_times": ["rough r²SCAN relaxations of a search, in our DFT code, 199 runs (174 atoms): 50 to 1,615 s each on 4 vCPUs (AMD EPYC, Intel Xeon).", "rough r²SCAN searches for saddles, from guesses or nudged elastic bands, with their descents, in our DFT code, 454 runs (173 atoms): 118 to 5,106 s each on 4 vCPUs (AMD EPYC, Intel Xeon).", "rough r²SCAN nudged elastic bands with twice the images, and their saddles and descents, in our DFT code, 3 runs (173 atoms): 1,187 to 1,344 s each on 8 vCPUs (AMD EPYC, Intel Xeon).", "rough r²SCAN relaxations of a search, in our DFT code, 63 runs (174 atoms): 33 to 830 s each on 8 vCPUs (AMD EPYC, Intel Xeon).", "rough r²SCAN relaxations in a cell four times as large, in our DFT code, 6 runs (695 to 696 atoms): 142 to 1,051 s each on 16 vCPUs (AMD EPYC, Intel Xeon).", "r²SCAN relaxation and single point, in our DFT code, 9 runs (173 to 174 atoms): 262 to 426 s each on 8 vCPUs (Intel Xeon).", "single points in HSE06, DD-PBE0, HISS, with the search for lower states, in our DFT code, 22 runs (173 to 174 atoms): 39 to 80 s each on one H100.", "HSE06 relaxation and single point, in our DFT code, 8 runs (173 atoms): 24 to 37 s each on one H100.", "the whole cell's rough r²SCAN force constants, by finite differences, in our DFT code, 23 runs (173 to 174 atoms): 141 to 215 s each on one H100.", "r²SCAN saddle search and single point, in our DFT code, 13 runs (173 atoms): 280 to 811 s each on 8 vCPUs (AMD EPYC, Intel Xeon).", "HSE06 saddle search and single point, in our DFT code, 13 runs (173 atoms): 33 to 74 s each on one H100.", "the molecule O₂ in each method, in our DFT code (2 atoms): 291 s on 8 vCPUs (AMD EPYC)."]}